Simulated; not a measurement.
{"series": "Adsorption of compounds of Zr on fluorinated monoclinic ZrO₂(-111), with 18.0 F per nm²", "what_changes": "the ligands", "about": "These values are gathered from the members' own records, and the series may have further members that aren't given here. A pair of members is compared in the methods that have both. The methods disagree on it if two put it in opposite orders, each by more than any stated margin, and it's otherwise too close to tell if one is within that margin. Signs are counted likewise. A percentage is null where the mean size is within the margin. Agreement between methods doesn't show that they're right.", "quantities": [{"quantity": "adsorption energy, in eV", "methods_and_checks": ["Plane-wave PAW DFT, with one adsorbate in a periodic slab's cell. A learned potential proposed the poses, r²SCAN+rVV10 relaxed the best, and the other functionals took its lowest structure, which they relaxed again on metals and left as it was elsewhere, so another form may be lower in them. Each value is for the lowest structure found in which the adsorbate stays whole, counted from the clean slab and the free adsorbate, and is negative for binding. A member that reacted in every start, or in effect in its lowest structure, is missing. Reactions weren't searched for and no barrier was calculated, so a member with no remark on a lower product may be only metastable too. Members can also differ in their cell, as each one's coverage shows, and unlike surfaces in their slab's thickness and in how fully they're ended."], "members": [{"member": "Zr(NMe2)4", "note": "0.8 per nm²; N bonded to the surface's Zr at 2.21 Å, with 2 Zr–O and 2 Zr–F bonds of the slab opened; counted from a metastable form of the clean slab; its class is unchecked against measurements", "r²SCAN+rVV10": -2.75, "rev-vdW-DF2": -2.2, "RPBE-D3": -2.08, "HSE06-D3": -2.66, "ωB97M-V": -2.81}, {"member": "ZrCp(NMe2)3", "note": "0.8 per nm²; N bonded to the surface's Zr at 2.19 Å, with 3 Zr–O and 2 Zr–F bonds of the slab opened; counted from a metastable form of the clean slab; its class is unchecked against measurements", "r²SCAN+rVV10": -1.9, "rev-vdW-DF2": -1.65, "RPBE-D3": -1.98, "HSE06-D3": -2.0, "ωB97M-V": -1.99}, {"member": "Zr(NEtMe)4", "note": "0.8 per nm²; N bonded to the surface's Zr at 2.27 Å, with 2 Zr–O and 5 Zr–F bonds of the slab opened; counted from a metastable form of the clean slab; its class is unchecked against measurements", "r²SCAN+rVV10": -2.12, "rev-vdW-DF2": -2.01, "RPBE-D3": -2.33, "HSE06-D3": -2.36, "ωB97M-V": -2.21}], "agreement": {"margin": 0.05, "all methods": {"on_each_member's_sign": {"agree": 3, "disagree": 0}, "on_each_pair's_order": {"agree": 2, "disagree": 1}}, "rev-vdW-DF2 against r²SCAN+rVV10": {"on_each_member's_sign": {"agree": 3, "disagree": 0}, "on_each_pair's_order": {"agree": 3, "disagree": 0}, "mean_difference": 0.303, "mean_absolute_difference_as_percent_of_the_mean_size": 13.4, "mean_absolute_difference_in_changes_between_members_as_percent_of_their_mean_size": 51.8}, "RPBE-D3 against r²SCAN+rVV10": {"on_each_member's_sign": {"agree": 3, "disagree": 0}, "on_each_pair's_order": {"agree": 2, "disagree": 1}, "mean_difference": 0.127, "mean_absolute_difference_as_percent_of_the_mean_size": 14.2, "mean_absolute_difference_in_changes_between_members_as_percent_of_their_mean_size": 103.5}, "HSE06-D3 against r²SCAN+rVV10": {"on_each_member's_sign": {"agree": 3, "disagree": 0}, "on_each_pair's_order": {"agree": 3, "disagree": 0}, "mean_difference": -0.0833, "mean_absolute_difference_as_percent_of_the_mean_size": 6.4, "mean_absolute_difference_in_changes_between_members_as_percent_of_their_mean_size": 38.8}, "ωB97M-V against r²SCAN+rVV10": {"on_each_member's_sign": {"agree": 3, "disagree": 0}, "on_each_pair's_order": {"agree": 3, "disagree": 0}, "mean_difference": -0.08, "mean_absolute_difference_as_percent_of_the_mean_size": 3.5, "mean_absolute_difference_in_changes_between_members_as_percent_of_their_mean_size": 3.5}}}]}